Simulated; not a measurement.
{"series": "Adsorption of water and the alcohols, ROH, on α-cristobalite SiO₂(101) with 2.4 OSiMe₃ and 2.4 OH per nm²", "what_changes": "the group R", "about": "These values are gathered from the members' own records, and the series may have further members that aren't given here. A pair of members is compared in the methods that have both. The methods disagree on it if two put it in opposite orders, each by more than any stated margin, and it's otherwise too close to tell if one is within that margin. Signs are counted likewise. A percentage is null where the mean size is within the margin. Agreement between methods doesn't show that they're right.", "quantities": [{"quantity": "adsorption energy, in eV", "methods_and_checks": ["Plane-wave PAW DFT, with one adsorbate in a periodic slab's cell. A learned potential proposed the poses, r²SCAN+rVV10 relaxed the best, and the other functionals took its lowest structure, which they relaxed again on metals and left as it was elsewhere, so another form may be lower in them. Each value is for the lowest structure found in which the adsorbate stays whole, counted from the clean slab and the free adsorbate, and is negative for binding. A member that reacted in every start, or in effect in its lowest structure, is missing. Reactions weren't searched for and no barrier was calculated, so a member with no remark on a lower product may be only metastable too. Members can also differ in their cell, as each one's coverage shows, and unlike surfaces in their slab's thickness and in how fully they're ended."], "members": [{"member": "H2O", "note": "0.6 per nm²; hydrogen-bonded, reaching below the outermost atoms; its class is unchecked against measurements", "r²SCAN+rVV10": -0.82, "rev-vdW-DF2": -0.74, "RPBE-D3": -0.63, "HSE06-D3": -0.74, "ωB97M-V": -0.75}, {"member": "MeOH", "note": "0.6 per nm²; hydrogen-bonded, reaching below the outermost atoms; its class is unchecked against measurements", "r²SCAN+rVV10": -0.77, "rev-vdW-DF2": -0.71, "RPBE-D3": -0.64, "HSE06-D3": -0.72, "ωB97M-V": -0.76}, {"member": "EtOH", "note": "0.6 per nm²; hydrogen-bonded, reaching below the outermost atoms; its class is unchecked against measurements", "r²SCAN+rVV10": -0.81, "rev-vdW-DF2": -0.74, "RPBE-D3": -0.67, "HSE06-D3": -0.77, "ωB97M-V": -0.81}, {"member": "iPrOH", "note": "0.6 per nm²; hydrogen-bonded, reaching below the outermost atoms; its class is unchecked against measurements", "r²SCAN+rVV10": -0.83, "rev-vdW-DF2": -0.75, "RPBE-D3": -0.69, "HSE06-D3": -0.8, "ωB97M-V": -0.86}, {"member": "BuOH", "note": "0.6 per nm²; hydrogen-bonded, reaching below the outermost atoms; its class is unchecked against measurements", "r²SCAN+rVV10": -0.9, "rev-vdW-DF2": -0.81, "RPBE-D3": -0.74, "HSE06-D3": -0.85, "ωB97M-V": -0.92}, {"member": "tBuOH", "note": "0.6 per nm²; hydrogen-bonded, reaching below the outermost atoms; its class is unchecked against measurements; its own record has a doubt", "r²SCAN+rVV10": -0.68, "rev-vdW-DF2": -0.55, "RPBE-D3": -0.48, "HSE06-D3": -0.61, "ωB97M-V": -0.75}, {"member": "phenol", "note": "0.6 per nm²; hydrogen-bonded, reaching below the outermost atoms; its class is unchecked against measurements; its own record has a doubt", "r²SCAN+rVV10": -0.92, "rev-vdW-DF2": -0.85, "RPBE-D3": -0.76, "HSE06-D3": -0.93, "ωB97M-V": -0.96}], "agreement": {"margin": 0.05, "all methods": {"on_each_member's_sign": {"agree": 7, "disagree": 0}, "on_each_pair's_order": {"agree": 11, "disagree": 0, "too_close_to_tell": 10}}, "rev-vdW-DF2 against r²SCAN+rVV10": {"on_each_member's_sign": {"agree": 7, "disagree": 0}, "on_each_pair's_order": {"agree": 14, "disagree": 0, "too_close_to_tell": 7}, "mean_difference": 0.0829, "mean_absolute_difference_as_percent_of_the_mean_size": 10.1, "mean_absolute_difference_in_changes_between_members_as_percent_of_their_mean_size": 26.0}, "RPBE-D3 against r²SCAN+rVV10": {"on_each_member's_sign": {"agree": 7, "disagree": 0}, "on_each_pair's_order": {"agree": 13, "disagree": 0, "too_close_to_tell": 8}, "mean_difference": 0.16, "mean_absolute_difference_as_percent_of_the_mean_size": 19.5, "mean_absolute_difference_in_changes_between_members_as_percent_of_their_mean_size": 33.0}, "HSE06-D3 against r²SCAN+rVV10": {"on_each_member's_sign": {"agree": 7, "disagree": 0}, "on_each_pair's_order": {"agree": 14, "disagree": 0, "too_close_to_tell": 7}, "mean_difference": 0.0443, "mean_absolute_difference_as_percent_of_the_mean_size": 5.8, "mean_absolute_difference_in_changes_between_members_as_percent_of_their_mean_size": 36.0}, "ωB97M-V against r²SCAN+rVV10": {"on_each_member's_sign": {"agree": 7, "disagree": 0}, "on_each_pair's_order": {"agree": 13, "disagree": 0, "too_close_to_tell": 8}, "mean_difference": -0.0114, "mean_absolute_difference_as_percent_of_the_mean_size": 4.2, "mean_absolute_difference_in_changes_between_members_as_percent_of_their_mean_size": 55.0}}}]}